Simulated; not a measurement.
{"reaction": "RhCl(CO)2 + SiH3 → Rh(CO)2 + SiH3Cl", "what": "Abstraction in the gas: SiH3 takes Cl from Rh.", "about": "One reaction of two uncharged molecules in the gas. The first is a precursor for atomic layer or chemical vapour deposition, a fragment of one or the product of its earlier exchanges, and the other a co-reactant, etchant, by-product or radical that it may meet. Such reactions run where doses overlap, and are only analogues of those on a surface. The reaction was listed by rule, so the same pair may react faster in another way, and its molecules may never have been made. Each is taken as a monomer, though some, such as BH3 and many of Al's, dimerise. Formulas show which atoms are joined, and no multiple bonds.", "method": {"program": "PySCF 2.15.1, in Gaussian basis sets with density fitting. Elements beyond Kr have scalar-relativistic core potentials, and lighter ones no relativity.", "search": "The learned potential OrbMol-v2 searched each molecule's shapes, conformers and spins. It sought the path from random guesses with the bonds half made, and by drawing the free molecules together, and followed each saddle down on both sides. Isomers of one complex are taken to interconvert freely.", "structures": "The lowest few forms of each molecule and the lowest path's saddles were relaxed in ωB97X-D3(BJ), in def2-TZVP with def2-SVP on C and H. So were that path's intermediates, and the reactants' complex and the deepest one where the potential binds them by over 34 kJ/mol, in one whole spin. That functional also gave the harmonic vibrations (by finite differences), the dipoles, the Mayer bond orders and the Hirshfeld charges, whose free atoms are spherical, spin-restricted Hartree–Fock ones.", "energies": "Single points on those structures in def2-TZVPD, with no counterpoise correction. ωB97M-V is the main method, and each molecule has the spin that is lowest in it. Open shells are unrestricted, and so is a singlet saddle, pair's complex or molecule with a partly filled d shell, where ωB97X-D3(BJ) finds that lower. Those states were tested for stability only in that functional, from which the others start. The d⁰ molecules of Cr, Ru and Os were tested too, unless a doubt says otherwise, but are taken as open shells only where all four functionals prefer that by 8 kJ/mol or more, since exact exchange favours it. Other singlet molecules are restricted and untested. r²SCAN has no exact exchange, and usually puts barriers too low. Spin–orbit coupling is left out, but for the levels of free O, OH and halogen atoms, which are from separate first-order PBE0 runs in our DFT code.", "CCSD(T)": "On restricted Hartree–Fock orbitals with a frozen core, in def2-TZVPP, plus MP2's change on going to def2-QZVPP. It isn't extrapolated to a complete basis. Transition metals' outer s and p shells, and the d shells of Ga to Br and In to I, are correlated in these valence bases with no counterpoise correction, which overbinds their saddles and complexes (by up to 26 kJ/mol, or 39%, in a few tests in MP2).", "thermal_terms": "Ideal gases at 1 bar, of rigid rotors with unscaled harmonic vibrations, each in one conformer. The entropy of modes under about 100 cm⁻¹ is damped by Grimme's formula. All the methods share these terms.", "rates": "Transition-state theory from the free reactants over each saddle, with Eckart's tunnelling. That is in series with their meeting, as hard spheres 5 Å across, and with the products' parting, by detailed balance with such a meeting (or for a single product, with its falling apart at kT/h). They're forward rates, in the limit of high pressure, with any complex in a steady state. An error of 10 kJ/mol changes one eightfold at 300 °C. The shared entropies' error can be tenfold too, and isn't in the spread."}, "known_errors": ["Against measurements on small molecules, ωB97M-V missed three of our five marks. Its reaction enthalpies are off by 7 kJ/mol on average (8%) in 27 cases with no transition metal, which passed, and by 20 (24%) in 14 with one, which missed. Its 16 rates of abstraction are off threefold on average, which passed. Its 12 other rates are off twentyfold, and their changes between like cases by 106%, which missed. The worst are its only two of transition metals: Ti(NMe2)4 with NH3 is ten million times too slow, for no known reason, and Fe(CO)4 with H2, which changes spin, 20,000 times too fast. Its 20 activation energies are off by 7 kJ/mol (42%), which missed. In that order CCSD(T), which lacks that Ti case, is off by 6%, 16%, elevenfold, eightfold and 21%. Four more cases have no calculated rate. Nearly all the rates are of silanes and germanes, and none is of Mo, W, Ru, Rh or Ir, nor of an exchange between centres, a silylation, an addition to an oxo or a transfer of O.", "In 47 random cases with a rate, most of them small, a separate search from other random starts gave one over ten times higher in 1 (2%), by 300,000 times, and over ten times lower in 2.", "DFT refines only the potential's lowest saddle for a stage, unless that fails. "], "molecules": {"RhCl(CO)2": {"spin": "singlet", "reacting_bonds": ["Rh–Cl 2.24 Å, order 0.84"], "charges_e": ["Rh +0.27"], "dipole_D": 3.4, "symmetry_number": 1}, "SiH3": {"spin": "doublet", "dipole_D": 0.01, "symmetry_number": 3}, "Rh(CO)2": {"spin": "doublet", "charges_e": ["Rh +0.03"], "dipole_D": 0.02, "symmetry_number": 2}, "SiH3Cl": {"spin": "singlet", "reacting_bonds": ["Si–Cl 2.05 Å, order 1.13"], "charges_e": ["Si +0.34"], "dipole_D": 1.34, "symmetry_number": 3}}, "reaction_enthalpy_at_298_K_kJ_mol": {"ωB97M-V": -109.8, "PW6B95-D3(BJ)": -102.9, "PBE0-D3(BJ)": -83.9, "r²SCAN-D4": -46.7, "CCSD(T)": -75.7, "range": "63.1 kJ/mol, 75% of their mean size", "signs": "agree"}, "of_which_zero_point_kJ_mol": 6.0, "reaction_entropy_at_298_K_J_mol_K": -7.9, "ωB97M-V_reaction_free_energy_at_1_bar_kJ_mol": {"100 °C": -106.8, "200 °C": -105.8, "300 °C": -104.7, "400 °C": -103.7}, "paths": [{"whole_spin": "doublet", "tries": 304, "path": "The lowest found. A lower one may exist.", "stages": [{"saddle_between": "the reactants' complex and the products' complex, by descents in DFT", "imaginary_mode_cm-1": "164i", "enthalpy_over_the_free_reactants_at_298_K_kJ_mol": {"ωB97M-V": -148.0, "PW6B95-D3(BJ)": -145.8, "PBE0-D3(BJ)": -141.1, "r²SCAN-D4": -134.1, "CCSD(T)": -135.1, "range": "13.9 kJ/mol, 10% of their mean size", "signs": "agree"}, "of_which_zero_point_kJ_mol": 7.5, "entropy_at_298_K_J_mol_K": -150.2, "parting": ["Rh–Cl 2.38 Å, order 0.50"], "forming": ["Si–Cl 2.27 Å, order 0.72"], "other_bonds_between_the_two": ["Rh–Si 2.49 Å, order 0.56"], "charge_on_the_first_reactants_atoms_e": -0.01, "spin_on_them": 0.98, "structure_Å": "Rh 0.00 0.00 0.00; C -0.65 1.79 0.07; O -1.13 2.83 0.05; C -0.65 -0.43 -1.77; O -1.14 -0.59 -2.78; Cl 0.50 -1.96 1.25; Si -1.65 -1.23 1.40; H -2.65 -1.02 0.32; H -2.05 -2.53 1.99; H -1.71 -0.22 2.48"}], "lowest_complexes_found": [{"what": "the reactants' complex", "enthalpy_over_the_free_reactants_at_298_K_kJ_mol": {"ωB97M-V": -178.6, "PW6B95-D3(BJ)": -169.9, "PBE0-D3(BJ)": -168.1, "r²SCAN-D4": -167.1, "range": "11.5 kJ/mol, 7% of their mean size", "signs": "agree"}, "entropy_at_298_K_J_mol_K": -139.8, "parting": ["Rh–Cl 2.28 Å, order 0.88"], "forming": ["Si–Cl 3.06 Å, order 0.08"], "other_bonds_between_the_two": ["Rh–Si 2.31 Å, order 0.95"], "charge_on_the_first_reactants_atoms_e": 0.02, "spin_on_them": 0.95}]}], "rates": {"°C": [100, 200, 300, 400], "log10_rate_constant_cm3_per_molecule_and_s": {"ωB97M-V": [-9.4, -9.3, -9.3, -9.2], "PW6B95-D3(BJ)": [-9.4, -9.3, -9.3, -9.2], "PBE0-D3(BJ)": [-9.4, -9.3, -9.3, -9.2], "r²SCAN-D4": [-9.4, -9.3, -9.3, -9.2], "CCSD(T)": [-9.4, -9.3, -9.3, -9.2], "range": [0.0, 0.0, 0.0, 0.0]}, "ωB97M-V_log10_chance_per_collision": [0.0, 0.0, 0.0, 0.0], "ωB97M-V_limited_at_300_°C_by": "the reactants' meeting, so this is only a ceiling, and the need to line up can make the real rate far lower", "ωB97M-V_tunnelling_factor_at_the_highest_saddle": [1.0, 1.0, 1.0, 1.0]}, "doubts": ["Some of these results are doubtful; see the notes after them."], "notes_on_the_results": {"doubts": ["Its highest saddle lies below the free reactants in electronic energy, where transition-state theory overstates the rate. No barrier was sought on the way into the complex before it."]}, "run_times": ["search over shapes, conformers and spins, with the learned potential OrbMol-v2, 4 runs (4 to 6 atoms): 12 to 26 s each on 4 vCPUs (AMD EPYC, Intel Xeon).", "ωB97X-D3(BJ) relaxations and vibrations, and single points in four functionals, in PySCF, 2 runs (5 to 6 atoms): 289 to 1,873 s each on 16 vCPUs (AMD EPYC, Intel Xeon).", "ωB97X-D3(BJ) relaxations and vibrations, and single points in four functionals, in PySCF, 2 runs (4 to 5 atoms): 22 to 37 s each on 4 vCPUs (AMD EPYC).", "search for a reaction's path, with the learned potential OrbMol-v2, 2 runs (10 atoms): 244 to 452 s each on 16 vCPUs (AMD EPYC, Intel Xeon).", "ωB97X-D3(BJ) saddle search and vibrations, and single points in four functionals, in PySCF (10 atoms): 1,598 s on 8 vCPUs (AMD EPYC).", "ωB97X-D3(BJ) relaxation of a complex, in PySCF (10 atoms): 395 s on 8 vCPUs (AMD EPYC).", "ωB97X-D3(BJ) relaxation of a complex, its vibrations, and single points in four functionals, in PySCF (10 atoms): 684 s on 8 vCPUs (AMD EPYC).", "CCSD(T) in a triple-zeta basis, and MP2 in that and a quadruple-zeta one, in PySCF (10 atoms): 5,206 s on 32 vCPUs (Intel Xeon).", "CCSD(T) in a triple-zeta basis, and MP2 in that and a quadruple-zeta one, in PySCF, 2 runs (5 to 6 atoms): 564 to 988 s each on 8 vCPUs (AMD EPYC).", "CCSD(T) in a triple-zeta basis, and MP2 in that and a quadruple-zeta one, in PySCF, 2 runs (4 to 5 atoms): 16 to 24 s each on 4 vCPUs (AMD EPYC)."]}